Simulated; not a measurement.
{"formula": "Na3PaO4", "space_group": "Fmmm", "property": "effective masses", "method": {"name": "r²SCAN without spin–orbit coupling or phonons, as the bare bands' conductivity masses, averaged over each edge's carriers at 300 K", "program": "The DFT code and BoltzTraP2 26.3.1"}, "notes": ["A carrier's mass is the harmonic mean over directions.", "The distance to the next band is the least at one k-point, among the states within 0.1 eV of the edge.", "A density-of-states mass gives the effective density of states at 300 K, and can lie under the conductivity mass where a band isn't parabolic.", "Values are capped at 50 mₑ. A heavier mass is only rough, and the interpolation's noise can make it far too light.", "In reality an actinide's 5f bands are much changed by spin–orbit coupling and by correlation, which are left out, so the figures for any edge that is made of them are only a rough guide.", "Coordinates of k are in the reciprocal axes of the conventional cell.", "The remaining notes are on the crystal's structure and ground state.", "Few compounds of Pa have been made, so a missing competing phase is likelier than usual.", "Where empty 5f levels set the gap, that in r²SCAN can be far narrower than a hybrid functional's, and we haven't tested it against measurement.", "With spin–orbit coupling a gap in r²SCAN is usually too narrow, so it needn't be nearer the real one than the gap without."], "caution": "Some of these results are doubtful; see the notes after them.", "values": {"electron_mass_mₑ": 24, "electron_masses_by_direction_mₑ": {"along c": 12, "along a": 28, "along b": "over 50"}, "electron_density_of_states_mass_mₑ": 18, "effective_density_of_conduction_states_at_300_K_per_cm3": 1.9e+21, "conduction_bottom_at": "zone-boundary point k = (0, 1, 1)", "distance_to_the_next_conduction_band_eV": 0.09, "hole_mass_mₑ": 2.2, "hole_masses_by_direction_mₑ": {"along b": 1.2, "along a": 3.3, "along c": 4.4}, "hole_density_of_states_mass_mₑ": 2.4, "effective_density_of_valence_states_at_300_K_per_cm3": 9.6e+19, "valence_top_at": "zone-boundary point k = (0, 1, 0)", "distance_to_the_next_valence_band_eV": 0.32}, "structure": {"cell": {"a": 6.709, "b": 9.566, "c": 13.48}, "sites": [["Na", "8e", 0.25, 0.25, 0], ["Na", "8f", 0.25, 0.25, 0.25], ["Na", "8i", 0, 0, 0.1151], ["Pa", "8i", 0, 0, 0.3674], ["O", "8d", 0.25, 0, 0.25], ["O", "8g", 0.2831, 0, 0], ["O", "16m", 0, 0.2128, 0.3726]], "relaxed_in": "r²SCAN", "starting_structure": "a guess, made by putting other elements into another crystal's structure, and relaxing or resizing it with learned potentials"}, "ground_state": {"method": "r²SCAN", "program": "dft", "energy_above_hull_meV_per_atom": 0, "magnetic_order": "none"}, "notes_on_the_results": {"notes": ["Electrons, whose edge lies at the zone-boundary point k = (0, 1, 1): 12.2 mₑ along c, 27.9 along a and 140 along b, with a harmonic mean of 24.0. Their density-of-states mass, with all bands and valleys, is 17.8 mₑ. At the edge's own wavevector, the next band lies 0.27 eV higher. Among the states within 0.1 eV of the edge, that vertical distance falls to about 0.09 eV."], "on_the_method": {"known_error": "We have no test on bands as narrow as its electrons', whose masses depend strongly on the functional, and whose real carriers often hop as small polarons."}}, "run_times": {"this_property": ["r²SCAN single point with band energies (16 atoms, 45 k-points, bands at 48 k-points): 10 s on 4 vCPUs (AMD EPYC).", "r²SCAN single point with band energies, 4 runs (16 atoms, 45 k-points): from 9 s (bands at 120 k-points) to 22 s (bands at 320 k-points) on 16 vCPUs (Intel Xeon), summing to 72 s.", "BoltzTraP2, band interpolation and Boltzmann transport (16 atoms, 7 bands, 391 irreducible k-points): 6 s on 4 vCPUs (AMD EPYC).", "Together these used 20 vCPU-minutes."]}}